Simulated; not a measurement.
{"series": "Adsorption of SiMe3(NMe2) on hydroxylated HfO₂", "what_changes": "its form and face", "about": "These values are gathered from the members' own records, and the series may have further members that aren't given here. A pair of members is compared in the methods that have both. The methods disagree on it if two put it in opposite orders, each by more than any stated margin, and it's otherwise too close to tell if one is within that margin. Signs are counted likewise. A percentage is null where the mean size is within the margin. Agreement between methods doesn't show that they're right.", "quantities": [{"quantity": "adsorption energy, in eV", "methods_and_checks": ["Plane-wave PAW DFT, with one adsorbate in a periodic slab's cell. A learned potential proposed the poses, r²SCAN+rVV10 relaxed the best, and the other functionals took its lowest structure, which they relaxed again on metals and left as it was elsewhere, so another form may be lower in them. Each value is for the lowest structure found in which the adsorbate stays whole, counted from the clean slab and the free adsorbate, and is negative for binding. A member that reacted in every start, or in effect in its lowest structure, is missing. Reactions weren't searched for and no barrier was calculated, so a member with no remark on a lower product may be only metastable too. Members can also differ in their cell, as each one's coverage shows, and unlike surfaces in their slab's thickness and in how fully they're ended."], "members": [{"member": "hydroxylated monoclinic HfO₂(-111), with 2.3 terminal OH and 2.3 bridging OH per nm²", "note": "0.8 per nm²; N bonded to the surface's Hf at 2.52 Å; its class is unchecked against measurements", "r²SCAN+rVV10": -1.25, "rev-vdW-DF2": -0.98, "RPBE-D3": -1.08, "HSE06-D3": -1.32, "ωB97M-V": -1.33}, {"member": "hydroxylated monoclinic HfO₂(001), with 7.6 bridging OH per nm²", "note": "0.9 per nm²; H partly bonded to the surface's Hf at 2.68 Å, hydrogen-bonded; its class is unchecked against measurements", "r²SCAN+rVV10": -0.98, "rev-vdW-DF2": -0.85, "RPBE-D3": -0.92, "HSE06-D3": -1.08, "ωB97M-V": -0.97}, {"member": "amorphous HfO₂ with 6.7 OH per nm²", "note": "0.8 per nm²; N bonded to the surface's Hf at 2.67 Å, reaching below the outermost atoms; its class is unchecked against measurements", "r²SCAN+rVV10": -1.18, "rev-vdW-DF2": -0.92, "RPBE-D3": -1.08, "HSE06-D3": -1.29, "ωB97M-V": -1.32}], "agreement": {"margin": 0.05, "all methods": {"on_each_member's_sign": {"agree": 3, "disagree": 0}, "on_each_pair's_order": {"agree": 2, "disagree": 0, "too_close_to_tell": 1}}, "rev-vdW-DF2 against r²SCAN+rVV10": {"on_each_member's_sign": {"agree": 3, "disagree": 0}, "on_each_pair's_order": {"agree": 3, "disagree": 0}, "mean_difference": 0.22, "mean_absolute_difference_as_percent_of_the_mean_size": 19.4, "mean_absolute_difference_in_changes_between_members_as_percent_of_their_mean_size": 51.9}, "RPBE-D3 against r²SCAN+rVV10": {"on_each_member's_sign": {"agree": 3, "disagree": 0}, "on_each_pair's_order": {"agree": 2, "disagree": 0, "too_close_to_tell": 1}, "mean_difference": 0.11, "mean_absolute_difference_as_percent_of_the_mean_size": 9.7, "mean_absolute_difference_in_changes_between_members_as_percent_of_their_mean_size": 40.7}, "HSE06-D3 against r²SCAN+rVV10": {"on_each_member's_sign": {"agree": 3, "disagree": 0}, "on_each_pair's_order": {"agree": 2, "disagree": 0, "too_close_to_tell": 1}, "mean_difference": -0.0933, "mean_absolute_difference_as_percent_of_the_mean_size": 8.2, "mean_absolute_difference_in_changes_between_members_as_percent_of_their_mean_size": 14.8}, "ωB97M-V against r²SCAN+rVV10": {"on_each_member's_sign": {"agree": 3, "disagree": 0}, "on_each_pair's_order": {"agree": 2, "disagree": 0, "too_close_to_tell": 1}, "mean_difference": -0.07, "mean_absolute_difference_as_percent_of_the_mean_size": 6.7, "mean_absolute_difference_in_changes_between_members_as_percent_of_their_mean_size": 55.6}}}]}